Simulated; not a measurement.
{"property": "how strain changes a point defect's energies", "host": "fluorite-type CaF2", "formula": "CaF2", "defect": "O on a site of F paired with a vacancy of F", "symbol": "O_F–v_F", "method": "Plane-wave PAW DFT, in a supercell of 120 sites with one k-point away from Γ, Gaussian smearing of 0.01 eV and no symmetry, at 0 K and without vibrations, dispersion or spin–orbit coupling. Each charge starts from its own lowest site, structure and spin, which a search of many sites, rebonded shapes and random moves had found in r²SCAN and HSE06, without strain and with an older build. HSE06 relaxed the atoms to 0.005 eV/Å without strain, and to 0.01 at each strain of the series. DD-r²SCAN and r²SCAN each moved the atoms again, without strain. Each method has its own lattice and elastic constants, and its cutoff's middle is 510 eV in HSE06, 570 eV in DD-r²SCAN and 570 eV in r²SCAN. DD-r²SCAN is a dielectric-dependent global hybrid on r²SCAN, whose 45.6% of exact exchange is the inverse of r²SCAN's optical permittivity. G₀W₀ gives only the slope of the host's gap, on r²SCAN's orbitals and lattice and among 4×4×4 k-points. Each relaxed cell was searched for lower electronic states, with an open shell's net spin held. A strained one starts from the unstrained structure and magnetic order, so another form may come lower under strain. Dipoles come from the stress less the perfect supercell's, averaged over the defect's own symmetry. Charged formation energies have Kumagai and Oba's correction, with r²SCAN's static permittivity and its slope in the strain. Their dipoles take the band edge's own slope, in place of the program's estimated offset.", "known_error": "Against measurements, and as a share of their mean size, HSE06 missed the volumes of 12 dopants in Si, Ge, GaAs and diamond by 20% on average, the pressure shifts of 16 levels in Si, Ge, GaAs and InP by 19%, and the traceless dipoles of 6 defects in Si and diamond by 26%, with every clear sign right. Most of those levels' shifts are largely the band's own. No other host was checked, and so no oxide or nitride.", "definitions": "Strain and stress are positive in tension. The conventional cell's a lies along x and its b in the plane of x and y, and tensors are listed as xx, yy, zz, yz, xz and xy. The elastic dipole is minus the formation energy's slope in the strain, with the atoms' chemical potentials fixed. The relaxation volume is that energy's slope in the pressure, where 1 Å³ is 6.24 meV/GPa. It's the crystal's change of volume at a fixed number of sites. An atom's listed neighbours are only its nearest, and may leave out bonds that are over about a tenth longer. So these volumes and the series leave out the new site that a vacancy's atom may take elsewhere, which its formation volume and enthalpy would include. A charged defect's values depend on where its electrons go, and have the Fermi level tied to the valence band's top unless they name the conduction band. Where a strain splits either edge, dipoles and slopes take its mean, while the series takes the highest valence state and the lowest conduction one. Under biaxial strain the crystal is a film on the named plane with a free face, and under uniaxial stress a bar along the named direction with free sides, both by linear elasticity. Slopes are for the printed orientation under each equivalent plane or direction. The series takes at each sign the one that lowers the energy most, as if the defect could turn. Each charge is oriented and turned by itself, so the difference of two charges' printed slopes needn't be a level's.", "notes": ["By the search it can also take the charge -2 and +2, at which it wasn't strained.", "All the methods share a supercell and k-point that needn't have the host's symmetry. Where an unpaired electron has nearly equal orbitals to choose from, that can pick one or turn the dipole."], "host_crystal": {"space_group": "Fm-3m", "a_b_c_Å": {"HSE06": [5.468, 5.468, 5.468], "DD-r²SCAN": [5.404, 5.404, 5.404], "r²SCAN": [5.438, 5.438, 5.438]}, "volume_per_atom_Å3": {"HSE06": 13.62, "DD-r²SCAN": 13.15, "r²SCAN": 13.4}, "bulk_modulus_GPa": {"HSE06": 83, "DD-r²SCAN": 95, "r²SCAN": 89}, "elastic_constants_in_HSE06_GPa": {"C11": 165, "C12": 43, "C44": 32}, "band_gap_eV": {"HSE06": 9.34, "DD-r²SCAN": 12.89, "r²SCAN": 8.03}, "gap_under_pressure_meV_per_GPa": {"HSE06": 76.0, "DD-r²SCAN": 70.9, "r²SCAN": 67.1, "G₀W₀": 65.9}, "dipole_to_add_per_unit_charge_for_the_conduction_band_in_HSE06_eV": [6.3, 6.3, 6.3, 0.0, 0.0, 0.0]}, "states": [{"charge": 1, "net_spin_μB": 1, "structure_in_HSE06": {"point_group_within_0.04_Å": "1", "in_words": "One O has 2 Ca at 2.31 Å, 2 Ca at 2.65 to 2.68 Å and 3 F at 2.76 to 2.77 Å, and lies 0.42 Å from a site of F, which in the perfect crystal has 4 neighbours at a mean 2.37 Å. A site of F, which in the perfect crystal has 4 neighbours at a mean 2.37 Å, is empty, with 4 Ca at 2.54 to 2.58 Å from its middle. The largest moments, in μB, are 0.89 on O.", "nearest_atoms_Å": ["O 0.01 0.00 -1.16", "Ca -1.51 -1.51 -0.28", "Ca 1.51 1.51 -0.28", "Ca 1.46 -1.46 2.62", "Ca -1.47 1.47 2.61", "Ca 1.38 -1.37 -2.96", "Ca -1.39 1.38 -2.98", "F -0.03 -2.73 -1.60", "F 2.74 0.03 -1.59", "F 0.01 2.72 -1.60"]}, "Bader_charges_and_volumes_in_HSE06": "O -0.83 e and 18.3 Å³; the perfect host's Ca +1.71 e and 11.4 Å³; the perfect host's F -0.86 e and 14.6 Å³", "elastic_dipole_eV": {"HSE06": [1.5, 1.3, 1.8, 0.0, 0.0, 0.4], "DD-r²SCAN": [1.8, 1.8, 2.0, 0.0, 0.0, 0.6], "r²SCAN": [1.4, 1.4, 1.9, 0.0, 0.0, 0.5]}, "relaxation_volume_Å3": {"HSE06": 2.9, "DD-r²SCAN": 3.2, "r²SCAN": 2.8}, "relaxation_volume_with_the_Fermi_level_at_the_conduction_band_Å3": {"HSE06": 15.1, "DD-r²SCAN": 14.6, "r²SCAN": 13.6}, "slopes_of_the_formation_energy": {"meV_per_%_of_biaxial_strain": {"(0 0 1)": {"HSE06": -19, "DD-r²SCAN": -25, "r²SCAN": -17}, "(0 1 0)": {"HSE06": -25, "DD-r²SCAN": -28, "r²SCAN": -25}, "(1 0 0)": {"HSE06": -23, "DD-r²SCAN": -28, "r²SCAN": -25}}, "meV_per_%_of_strain_under_uniaxial_stress": {"[1 1 0]": {"HSE06": -11, "DD-r²SCAN": -15, "r²SCAN": -11}, "[1 -1 0]": {"HSE06": 1, "DD-r²SCAN": 2, "r²SCAN": 2}, "[1 0 -1], [0 1 1], [0 1 -1]": {"HSE06": -6, "DD-r²SCAN": -8, "r²SCAN": -7}, "[1 0 1]": {"HSE06": -7, "DD-r²SCAN": -8, "r²SCAN": -7}}}}, {"charge": 0, "net_spin_μB": 0, "structure_in_HSE06": {"point_group_within_0.1_Å": "mm2", "in_words": "One O has 4 Ca at 2.21 to 2.28 Å, and lies 0.16 Å from a site of F, which in the perfect crystal has 4 neighbours at a mean 2.37 Å. A site of F, which in the perfect crystal has 4 neighbours at a mean 2.37 Å, is empty, with 4 Ca at 2.49 to 2.54 Å from its middle.", "nearest_atoms_Å": ["O 0.00 0.00 -1.29", "Ca -1.38 -1.38 -0.26", "Ca 1.38 1.38 -0.26", "Ca 1.27 -1.27 -2.69", "Ca -1.27 1.27 -2.69", "Ca 1.48 -1.47 2.74", "Ca -1.47 1.48 2.74"]}, "Bader_charges_and_volumes_in_HSE06": "O -1.50 e and 19.4 Å³", "elastic_dipole_eV": {"HSE06": [1.0, 1.0, -0.1, 0.0, 0.0, 0.0], "DD-r²SCAN": [1.3, 1.3, -0.2, 0.0, 0.0, 0.1], "r²SCAN": [1.1, 1.1, -0.2, 0.0, 0.0, 0.1]}, "relaxation_volume_Å3": {"HSE06": 1.2, "DD-r²SCAN": 1.3, "r²SCAN": 1.1}, "slopes_of_the_formation_energy": {"meV_per_%_of_biaxial_strain": {"(0 0 1)": {"HSE06": -20, "DD-r²SCAN": -27, "r²SCAN": -22}, "(0 1 0), (1 0 0)": {"HSE06": -4, "DD-r²SCAN": -3, "r²SCAN": -2}}, "meV_per_%_of_strain_under_uniaxial_stress": {"[1 1 0], [1 -1 0]": {"HSE06": -5, "DD-r²SCAN": -7, "r²SCAN": -6}, "[1 0 -1], [0 1 1], [1 0 1], [0 1 -1]": {"HSE06": -1, "DD-r²SCAN": -1, "r²SCAN": -1}}}}, {"charge": -1, "net_spin_μB": 1, "structure_in_HSE06": {"point_group_within_0.04_Å": "mm2", "in_words": "One O has 4 Ca at 2.21 to 2.23 Å, and lies on a site of F, which in the perfect crystal has 4 neighbours at a mean 2.37 Å. A site of F, which in the perfect crystal has 4 neighbours at a mean 2.37 Å, is empty, with 4 Ca at 2.35 to 2.38 Å from its middle. The largest moments, in μB, are 0.20 on Ca, 0.20 on Ca, 0.17 on Ca and 0.17 on Ca.", "nearest_atoms_Å": ["O 0.00 0.00 -1.34", "Ca -1.30 -1.30 -0.12", "Ca 1.30 1.30 -0.12", "Ca 1.28 -1.28 -2.65", "Ca -1.28 1.28 -2.65", "Ca 1.38 -1.38 2.71", "Ca -1.38 1.38 2.72"]}, "Bader_charges_and_volumes_in_HSE06": "O -1.51 e and 18.3 Å³", "elastic_dipole_eV": {"HSE06": [3.6, 3.6, 2.9, 0.0, 0.0, 0.1], "DD-r²SCAN": [3.9, 3.9, 3.1, 0.0, 0.0, 0.2], "r²SCAN": [3.5, 3.5, 2.8, 0.0, 0.0, 0.2]}, "relaxation_volume_Å3": {"HSE06": 6.4, "DD-r²SCAN": 6.1, "r²SCAN": 5.9}, "relaxation_volume_with_the_Fermi_level_at_the_conduction_band_Å3": {"HSE06": -5.8, "DD-r²SCAN": -5.2, "r²SCAN": -4.9}, "slopes_of_the_formation_energy": {"meV_per_%_of_biaxial_strain": {"(0 0 1)": {"HSE06": -56, "DD-r²SCAN": -60, "r²SCAN": -55}, "(0 1 0), (1 0 0)": {"HSE06": -46, "DD-r²SCAN": -48, "r²SCAN": -43}}, "meV_per_%_of_strain_under_uniaxial_stress": {"[1 1 0]": {"HSE06": -16, "DD-r²SCAN": -19, "r²SCAN": -18}, "[1 -1 0], [1 0 -1], [0 1 1], [1 0 1], [0 1 -1]": {"HSE06": -12, "DD-r²SCAN": -14, "r²SCAN": -12}}}}], "levels": [{"transition": "(+1/0)", "above_the_valence_band_eV": {"HSE06": 3.72, "DD-r²SCAN": 6.35, "r²SCAN": 2.56}, "growth_of_its_distance_from_the_valence_band_meV_per_GPa": {"HSE06": -11, "DD-r²SCAN": -12, "r²SCAN": -11}, "growth_of_its_distance_from_the_conduction_band_meV_per_GPa": {"HSE06": 87, "DD-r²SCAN": 83, "r²SCAN": 78}}, {"transition": "(0/-1)", "above_the_valence_band_eV": {"HSE06": 8.23, "DD-r²SCAN": 10.62, "r²SCAN": 7.09}, "growth_of_its_distance_from_the_valence_band_meV_per_GPa": {"HSE06": 32, "DD-r²SCAN": 30, "r²SCAN": 30}, "growth_of_its_distance_from_the_conduction_band_meV_per_GPa": {"HSE06": 44, "DD-r²SCAN": 41, "r²SCAN": 37}}], "agreement_of_the_methods": "Each of the defect's volumes and slopes has 3 methods. Of the 19 that aren't close to zero, they agree on every sign, and their range is a median 14% of the largest size. They agree on the order of the charges' volumes.", "series_in_HSE06": {"hydrostatic_pressure": {"volume_change_%": [-1.5, 0.0, 1.5], "pressure_GPa": [1.3, 0.0, -1.21], "band_gap_eV": [9.437, 9.341, 9.246], "charge_+1": {"change_in_formation_energy_meV": [22, 0, -24], "the_same_at_the_conduction_band_meV": [119, 0, -119], "mean_distance_from_O_to_its_2_nearest_Ca_Å": [2.301, 2.309, 2.317], "mean_distance_from_an_empty_site_of_F_to_its_neighbours_Å": [2.541, 2.554, 2.568]}, "charge_0": {"change_in_formation_energy_meV": [8, 0, -11], "mean_distance_from_O_to_its_4_nearest_Ca_Å": [2.237, 2.245, 2.252], "mean_distance_from_an_empty_site_of_F_to_its_neighbours_Å": [2.504, 2.517, 2.531]}, "charge_-1": {"change_in_formation_energy_meV": [48, 0, -51], "mean_distance_from_O_to_its_4_nearest_Ca_Å": [2.214, 2.222, 2.229], "mean_distance_from_an_empty_site_of_F_to_its_neighbours_Å": [2.351, 2.369, 2.386]}, "(+1/0)_above_the_valence_band_eV": [3.704, 3.718, 3.731], "(0/-1)_above_the_valence_band_eV": [8.27, 8.23, 8.19]}, "biaxial_strain_on_(0 0 1)_unless_another_is_named": {"strain_%": [-2.0, -1.0, 0.0, 1.0, 2.0], "stress_GPa": [-3.94, -1.91, 0.0, 1.8, 3.49], "volume_change_per_unit_strain": 1.48, "band_gap_eV": [9.45, 9.402, 9.341, 9.188, 9.03], "rise_of_the_valence_top_beyond_its_mean_slope_meV": [63, 29, 0, 56, 113], "charge_+1": {"plane": ["(0 0 1)", "(0 0 1)", null, "(0 1 0)", "(0 1 0)"], "change_in_formation_energy_meV": [78, 43, 0, 20, 22], "the_same_at_the_conduction_band_meV": [187, 104, 0, -133, -289], "mean_distance_from_O_to_its_2_nearest_Ca_Å": [2.294, 2.302, 2.309, 2.322, 2.341], "mean_distance_from_an_empty_site_of_F_to_its_neighbours_Å": [2.527, 2.541, 2.554, 2.567, 2.58]}, "charge_0": {"plane": ["(0 1 0)", "(0 1 0)", null, "(0 0 1)", "(0 0 1)"], "change_in_formation_energy_meV": [-15, -2, 0, -25, -60], "mean_distance_from_O_to_its_4_nearest_Ca_Å": [2.233, 2.239, 2.245, 2.255, 2.265], "mean_distance_from_an_empty_site_of_F_to_its_neighbours_Å": [2.489, 2.503, 2.517, 2.529, 2.541]}, "charge_-1": {"plane": ["(0 1 0)", "(0 1 0)", null, "(0 0 1)", "(0 0 1)"], "change_in_formation_energy_meV": [14, 12, 0, -114, -236], "mean_distance_from_O_to_its_4_nearest_Ca_Å": [2.207, 2.214, 2.222, 2.23, 2.238], "mean_distance_from_an_empty_site_of_F_to_its_neighbours_Å": [2.333, 2.351, 2.369, 2.384, 2.399]}, "(+1/0)_above_the_valence_band_eV": [3.625, 3.673, 3.718, 3.673, 3.636], "(0/-1)_above_the_valence_band_eV": [8.259, 8.245, 8.23, 8.141, 8.054]}, "uniaxial_stress_along_[1 1 0]_unless_another_is_named": {"strain_%": [-1.0, 0.0, 1.0], "stress_GPa": [-0.98, 0.0, 0.94], "volume_change_per_unit_strain": 0.38, "band_gap_eV": [9.358, 9.341, 9.302], "rise_of_the_valence_top_beyond_its_mean_slope_meV": [7, 0, 14], "charge_+1": {"direction": ["[1 -1 0]", null, "[1 1 0]"], "change_in_formation_energy_meV": [5, 0, 2], "the_same_at_the_conduction_band_meV": [22, 0, -36], "mean_distance_from_O_to_its_2_nearest_Ca_Å": [2.315, 2.309, 2.319], "mean_distance_from_an_empty_site_of_F_to_its_neighbours_Å": [2.551, 2.554, 2.558]}, "charge_0": {"direction": ["[1 0 -1]", null, "[1 1 0]"], "change_in_formation_energy_meV": [0, 0, -7], "mean_distance_from_O_to_its_4_nearest_Ca_Å": [2.243, 2.245, 2.249], "mean_distance_from_an_empty_site_of_F_to_its_neighbours_Å": [2.514, 2.517, 2.519]}, "charge_-1": {"direction": ["[1 0 -1]", null, "[1 1 0]"], "change_in_formation_energy_meV": [4, 0, -31], "mean_distance_from_O_to_its_4_nearest_Ca_Å": [2.22, 2.222, 2.224], "mean_distance_from_an_empty_site_of_F_to_its_neighbours_Å": [2.364, 2.369, 2.369]}, "(+1/0)_above_the_valence_band_eV": [3.713, 3.718, 3.709], "(0/-1)_above_the_valence_band_eV": [8.234, 8.23, 8.206]}}, "run_times": ["HSE06 relaxation and search for lower states of the perfect supercell, in the DFT code (120 atoms): 22 s on one H200.", "HSE06 relaxation and search for lower states, in the DFT code, 3 runs (119 atoms): 22 to 31 s each on one H100.", "HSE06 relaxations and searches for lower states under strain of the perfect supercell, in the DFT code, 6 runs (120 atoms): 34 to 66 s each on one H200.", "HSE06 relaxations and searches for lower states under strain, in the DFT code, 3 runs (119 atoms): 118 to 189 s each on one H100.", "DD-r²SCAN relaxation and search for lower states of the perfect supercell, in the DFT code (120 atoms): 37 s on one H200.", "DD-r²SCAN relaxation and search for lower states, in the DFT code, 3 runs (119 atoms): 34 to 53 s each on one H100.", "r²SCAN relaxation and search for lower states of the perfect supercell, in the DFT code (120 atoms): 142 s on 8 vCPUs (AMD EPYC).", "r²SCAN relaxation and search for lower states, in the DFT code, 3 runs (119 atoms): 234 to 372 s each on 8 vCPUs (Intel Xeon)."]}